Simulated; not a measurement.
{"material": "amorphous Si₆₇Ta₂₄Y₉ oxynitride with 18% N", "family": "silicate, aluminate and oxynitride glasses", "design": {"Al": 0, "Mg": 0, "Sr": 0, "La": 0, "Y": 9, "Sc": 0, "Ta": 24, "Ti": 0, "nitrogen": 18}, "nominal_atomic_percent": {"Si": 23.07, "Ta": 8.27, "Y": 3.1, "O": 53.76, "N": 11.8}, "method": "One small cell of this glass, which a learned potential quenched from the melt. r²SCAN in the DFT code relaxed the atoms without spin, in a cell whose volume the potential had set, and HSE06 was run on the result. A gap lies between a cell's highest filled and lowest empty levels at Γ, so tail and defect states count. The formation energy is from the elements' crystals and O₂ and N₂ molecules, with no correction. The quench is many orders of magnitude faster than any real melt's, and the glass has no hydrogen or pores, so a deposited film may be denser or lighter. This composition may crystallise, unmix or lose nitrogen when it is really melted.", "check_against_measurements": "None of these values has been checked against measurements.", "atoms_in_the_cell": {"N": 10, "O": 43, "Si": 18, "Ta": 7, "Y": 3}, "shows_crystalline_order": false, "formation_energy_ev_per_atom": -2.581, "r2scan_gap_ev": 2.932, "hse06_gap_ev": 3.798, "relaxation": {"converged": true, "steps": 9, "energy_change_ev": -0.259, "largest_force_left_ev_per_angstrom": 0.041}, "structure_from_the_learned_potential": {"cubic_cell_side_angstrom": 10.547, "positions_angstrom": {"N": [[0.936, 4.722, 8.406], [0.341, 1.755, 3.526], [1.091, 3.507, 5.855], [8.494, 9.187, 0.527], [3.542, 8.081, 0.642], [6.216, 5.591, 7.627], [2.74, 1.74, 7.845], [8.289, 5.423, 9.738], [5.034, 0.725, 3.236], [1.554, 5.081, 3.395]], "O": [[0.552, 1.18, 9.455], [8.899, 6.804, 1.767], [7.926, 10.232, 8.479], [5.412, 3.734, 3.415], [5.908, 6.564, 0.543], [7.445, 3.163, 6.797], [4.111, 5.947, 9.42], [10.274, 6.528, 4.958], [2.697, 10.006, 9.063], [5.047, 2.405, 0.792], [0.828, 10.287, 7.269], [5.7, 1.203, 7.71], [3.388, 0.092, 0.846], [9.044, 0.569, 6.306], [2.029, 10.155, 3.188], [2.326, 7.274, 4.86], [9.581, 8.434, 6.698], [2.643, 3.229, 2.061], [6.568, 0.508, 5.333], [3.293, 2.329, 4.412], [7.741, 7.55, 5.063], [0.06, 9.777, 4.776], [3.819, 9.392, 5.523], [7.578, 4.314, 2.153], [0.724, 7.549, 2.682], [10.053, 3.406, 10.529], [8.51, 5.975, 6.983], [7.336, 7.829, 8.906], [7.256, 4.83, 4.934], [3.854, 7.174, 7.146], [8.999, 1.266, 0.642], [7.702, 0.406, 2.752], [3.744, 5.552, 1.523], [10.039, 9.979, 2.323], [6.46, 6.32, 3.084], [4.99, 7.168, 4.886], [1.323, 5.204, 0.688], [6.203, 8.976, 3.504], [1.078, 9.244, 0.365], [10.428, 7.097, 10.127], [8.705, 2.114, 8.708], [6.003, 9.903, 10.163], [3.768, 4.552, 7.17]], "Si": [[2.315, 4.86, 1.884], [2.655, 9.382, 0.062], [6.497, 0.078, 3.774], [6.667, 4.711, 3.453], [8.684, 10.546, 1.544], [1.637, 0.576, 8.386], [9.106, 7.155, 5.864], [9.735, 1.956, 9.932], [7.224, 4.706, 6.532], [1.076, 6.616, 3.987], [7.411, 9.29, 9.705], [6.391, 7.521, 4.201], [0.545, 0.1, 3.48], [4.496, 5.841, 7.851], [7.555, 6.309, 8.488], [4.257, 6.615, 0.359], [10.139, 9.935, 6.293], [3.666, 7.792, 5.656]], "Ta": [[7.575, 5.818, 0.969], [10.243, 8.171, 1.123], [7.618, 1.242, 7.375], [10.505, 5.15, 9.9], [1.529, 3.083, 4.068], [4.411, 2.391, 2.524], [2.101, 3.603, 7.39]], "Y": [[3.838, 9.369, 2.671], [4.654, 0.954, 9.715], [4.346, 0.917, 5.876]]}}, "structure_relaxed_by_dft": {"cubic_cell_side_angstrom": 10.547, "positions_angstrom": {"N": [[0.943, 4.711, 8.42], [0.383, 1.737, 3.605], [1.06, 3.539, 5.873], [8.522, 9.232, 0.482], [3.556, 8.093, 0.639], [6.21, 5.624, 7.613], [2.682, 1.779, 7.828], [8.297, 5.443, 9.736], [5.008, 0.719, 3.337], [1.562, 5.088, 3.384]], "O": [[0.497, 1.167, 9.436], [8.838, 6.802, 1.685], [7.883, 10.245, 8.442], [5.38, 3.747, 3.447], [5.915, 6.596, 0.497], [7.416, 3.176, 6.791], [4.098, 5.951, 9.399], [10.282, 6.54, 4.952], [2.723, 10.062, 9.107], [5.085, 2.375, 0.86], [0.866, 10.226, 7.287], [5.705, 1.179, 7.713], [3.407, 0.106, 0.891], [9.108, 0.576, 6.334], [2.014, 10.106, 3.175], [2.331, 7.299, 4.8], [9.561, 8.426, 6.726], [2.668, 3.222, 2.091], [6.63, 0.482, 5.36], [3.262, 2.306, 4.463], [7.752, 7.544, 5.054], [0.079, 9.727, 4.79], [3.812, 9.375, 5.49], [7.55, 4.281, 2.151], [0.677, 7.51, 2.634], [10.055, 3.412, 10.517], [8.511, 5.963, 6.985], [7.329, 7.848, 8.888], [7.242, 4.846, 4.93], [3.832, 7.18, 7.128], [8.952, 1.305, 0.654], [7.682, 0.419, 2.75], [3.776, 5.553, 1.52], [10.029, 9.995, 2.331], [6.462, 6.314, 3.059], [4.991, 7.148, 4.873], [1.404, 5.173, 0.651], [6.214, 8.973, 3.511], [1.105, 9.251, 0.396], [10.424, 7.104, 10.113], [8.644, 2.12, 8.718], [6.003, 9.9, 10.168], [3.789, 4.56, 7.125]], "Si": [[2.348, 4.846, 1.896], [2.681, 9.407, 0.09], [6.503, 0.08, 3.792], [6.657, 4.713, 3.438], [8.693, 0.016, 1.547], [1.629, 0.582, 8.397], [9.113, 7.154, 5.858], [9.7, 1.958, 9.93], [7.226, 4.715, 6.536], [1.067, 6.617, 3.952], [7.412, 9.311, 9.689], [6.399, 7.511, 4.184], [0.548, 0.085, 3.504], [4.478, 5.846, 7.83], [7.55, 6.326, 8.495], [4.247, 6.622, 0.345], [10.169, 9.911, 6.31], [3.661, 7.782, 5.631]], "Ta": [[7.541, 5.78, 0.938], [10.241, 8.18, 1.07], [7.626, 1.237, 7.345], [0.014, 5.132, 9.92], [1.537, 3.087, 4.115], [4.411, 2.38, 2.555], [2.108, 3.627, 7.37]], "Y": [[3.835, 9.365, 2.708], [4.673, 0.958, 9.736], [4.342, 0.894, 5.87]]}}, "run_times": ["a learned potential's quench at 7 K/ps in LAMMPS, 4 melts to a run, 4 runs (398 to 403 atoms): 2,854 to 4,070 s each on 4 vCPUs (AMD EPYC, Intel Xeon).", "a learned potential's quench of 6 small cells in LAMMPS (78 atoms): 203 s on 4 vCPUs (AMD EPYC).", "r²SCAN relaxation, 6 runs (78 to 81 atoms): 22 to 74 s each on 16 vCPUs (AMD EPYC, Intel Xeon).", "r²SCAN single point, 6 runs (78 to 81 atoms): 8 to 14 s each on 16 vCPUs (AMD EPYC, Intel Xeon).", "HSE06 single point, 6 runs (78 to 81 atoms): 14 to 33 s each on 16 vCPUs (AMD EPYC, Intel Xeon)."]}